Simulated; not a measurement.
{"subject": "Diffusion of W along the Σ19 (116)[1-10] symmetric tilt boundary of Mo (bcc)", "series": ["Solutes and the host's own atoms diffusing along the Σ19 (116)[1-10] symmetric tilt boundary of Mo (bcc), in which the moving element changes", "Diffusion of W along grain boundaries of Mo (bcc), in which the boundary changes", "Diffusion of W along the Σ19 (116)[1-10] symmetric tilt boundary of metals, in which the host changes"], "method": "Plane-wave PAW r²SCAN, at a cutoff of 450 eV, with no spin–orbit coupling, zero-point energy, tunnelling or entropy. The periodic cell has 108 sites and one defect, 8.2 Å from its images. Its size is fixed, as are the atoms at its second boundary, 14.1 Å away. The perfect crystal's cell has 128 sites, and meshes that are about as dense. A learned potential proposed the defect's forms and the hops between them, some of several atoms at once, within about 4.5 Å of the boundary. An optimiser of ours then relaxed on r²SCAN's forces the forms that might be lowest, and the forms and saddles of the lowest routes, aiming at 0.03 eV/Å, on 6 k-points and with a Gaussian smearing of 0.25 eV. Those runs had no spin. It passed by those of the host's hops that the potential, corrected by the case's DFT results, put about 0.3 eV or more under their route's top. For some lesser hop it found only a path that stays under the route's top, and no saddle. Hops in which atoms pass from site to site in a ring round the cell were left out. Each relaxed hop was traced from end to end, in steps that move no atom by more than about 1 Å, so a short one may have no points but its ends and its top. No frequencies were calculated. Each energy is a single point on 32 k-points, with a search for lower electronic states, extrapolated from a smearing of 0.15 eV. There the program solves a few k-points and interpolates to the rest, and the search's trials take a coarser mesh. The other methods are such single points on r²SCAN's deciding structures, on 32 k-points, scaled to their own volume of Mo: PBEsol (330 eV, lengths × 0.9932) and RPBE (330 eV, lengths × 1.008). Lengths, charges and moments are r²SCAN's. A route is a chain of hops that carries W on without end, at least partly along the named direction, and its migration barrier is its highest point over that defect's lowest form. A guest and its vacancy or extra atom travel together, within about half the cell's width, so routes on which they part are left out. Each activation energy counts from the lowest state in its own cell, so where the boundary binds the mover it can have a higher one than the crystal and still carry more. An activation energy adds the cost of forming that defect from the lowest state of W in the same cell, with the host's atoms taken from or given to the perfect crystal.", "known_errors": "In random cases without a gap, a second search, twice as hard and on another potential, changed the easiest direction's value by 0.03 eV on average (2% of the mean value), and by over 0.1 eV in 4 of 32, and the other direction's by 0.02 eV on average (1% of the mean value), and by over 0.1 eV in 3 of 32. In tests, mostly of metals' grain boundaries, a new search in a cell of about twice the area changed the easiest direction's value by 0.15 eV on average (8% of the mean value), and by over 0.1 eV in 7 of 12, and the other direction's by 0.13 eV on average (6% of the mean value), and by over 0.1 eV in 3 of 11. One ordered boundary or interface at 0 K isn't a real one, which is more disordered and has many routes.", "lab_check": "This sort missed its lab check, of activation energies in metals. Differences between guests in one metal were off by 0.41 eV, or 148% of their measured size. Differences between metals' self-diffusion were off by 0.50 eV, or 54% of their measured size. Most guests' measurements are of the triple product, which includes segregation, and were compared with the route's top over the guest in the perfect crystal. The median of three of our higher-energy boundaries stood for a polycrystal. Each was taken in its easiest direction, though a real polycrystal needs the harder ones too.", "clean_boundary": {"method": "r²SCAN", "crystal": "bcc", "sigma": 19, "disorientation_deg": 26.53, "energy_J_m2": 2.155, "excess_volume_A": 0.3, "work_of_separation_J_m2": 4.65, "roomiest_hole_radius_A": 2.23, "roomiest_hole_radius_in_the_bulk_A": 1.76, "repeat_in_coincidence_cells": 1, "found_by": "A search of 2,052 trials on interatomic potentials, ranked by the learned PET-MAD, varied the grains' slide, the boundary's number of atoms and its repeat, at the crystal's composition. r²SCAN relaxed the lowest candidates, and this is the lowest of those that ended soundly, or the simplest that ties with it. Another form lies within 3% of its energy."}, "doubts": ["Some of these results are doubtful; see the notes after them."], "in_the_perfect_crystal": [{"defect": "W on a site", "searched": {"PET-MAD": {"starts": 5, "forms": 1}, "r²SCAN": {"forms": 1}}, "forms": [{"form": "A", "W": {"neighbours_A": {"Mo": [2.73, 2.73, 2.73, 2.73, 2.73, 2.73, 2.73, 2.73, 3.15, 3.15, 3.15, 3.15, 3.15, 3.15]}, "next_atom_beyond_those_A": 4.46, "Voronoi_volume_A3": 15.7, "from_the_nearest_Mo_site_A": 0.0, "Bader_charge_e": -0.18}, "over_the_lowest_form_eV": {"r²SCAN": 0.0}}], "lowest_form_over_the_lowest_state_of_W_here_eV": {"r²SCAN": 0.0, "PBEsol": 0.0, "RPBE": 0.0}}, {"defect": "W in place of Mo, with one Mo vacancy", "searched": {"PET-MAD": {"starts": 25, "forms": 6, "paths": 16}, "r²SCAN": {"forms": 6, "paths": 1}}, "forms": [{"form": "A", "W": {"neighbours_A": {"Mo": [2.71, 2.71, 2.71, 2.71, 2.75, 2.75, 2.75, 2.75, 3.14, 3.14, 3.14, 3.14, 3.18]}, "next_atom_beyond_those_A": 4.41, "Voronoi_volume_A3": 15.9, "from_the_nearest_Mo_site_A": 0.03, "Bader_charge_e": -0.25}, "emptiest_Mo_site_before_it_was_emptied": {"neighbours_A": {"Mo": [2.73, 2.73, 2.73, 2.73, 2.73, 2.73, 2.73, 2.73, 3.15, 3.15, 3.15, 3.15, 3.15, 3.15]}, "next_atom_beyond_those_A": 4.46, "Voronoi_volume_A3": 15.6}, "nearest_atom_to_that_site_now_A": 2.71, "W_to_that_A": 3.12, "over_the_lowest_form_eV": {"r²SCAN": 0.0}}, {"form": "B", "W": {"neighbours_A": {"Mo": [2.7, 2.71, 2.71, 2.73, 2.73, 2.73, 2.73, 3.12, 3.13, 3.13, 3.16, 3.16, 3.16]}, "next_atom_beyond_those_A": 4.43, "Voronoi_volume_A3": 17.1, "from_the_nearest_Mo_site_A": 0.02, "Bader_charge_e": -0.12}, "emptiest_Mo_site_before_it_was_emptied": {"neighbours_A": {"Mo": [2.73, 2.73, 2.73, 2.73, 2.73, 2.73, 2.73, 2.73, 3.15, 3.15, 3.15, 3.15, 3.15, 3.15]}, "next_atom_beyond_those_A": 4.46, "Voronoi_volume_A3": 15.6}, "nearest_atom_to_that_site_now_A": 2.7, "W_to_that_A": 2.71, "over_the_lowest_form_eV": {"r²SCAN": 0.05}}], "lowest_form_over_the_lowest_state_of_W_here_eV": {"r²SCAN": 3.06, "PBEsol": 2.97, "RPBE": 2.76}, "main_hops": [{"hop": 1, "between_forms": ["B", "B"], "atoms_that_move_A": [["W", 2.69]], "W_at_the_top": {"neighbours_A": {"Mo": [2.67, 2.67, 2.67, 2.67, 2.67, 2.67]}, "next_atom_beyond_those_A": 3.37, "Voronoi_volume_A3": 19.4, "Bader_charge_e": -0.01}, "top_over_its_two_ends_eV": {"r²SCAN": [1.6, 1.6]}, "top_over_the_lowest_form_eV": {"r²SCAN": 1.65}}], "lowest_route_in_any_direction": {"hops_in_a_repeat": 5, "repeat_A": 2.74, "highest_hop": 1, "migration_barrier_eV": {"r²SCAN": 1.65, "PBEsol": 1.5, "RPBE": 1.45}}}, {"defect": "W as an interstitial, or on a site beside an interstitial Mo atom", "not_calculated": "The learned potential put this defect's forms, and any routes that it found, over 1 eV above another's."}], "at_the_boundary": [{"defect": "W on a site", "searched": {"PET-MAD": {"starts": 33, "forms": 17}, "r²SCAN": {"forms": 14}}, "forms": [{"form": "A", "W": {"height_A": 3.76, "neighbours_A": {"Mo": [2.68, 2.7, 2.7, 2.71, 2.71, 2.71, 2.81, 2.81, 2.96, 3.1, 3.15, 3.15, 3.16, 3.16]}, "next_atom_beyond_those_A": 4.39, "Voronoi_volume_A3": 15.5, "from_the_nearest_Mo_site_A": 0.01, "Bader_charge_e": -0.12}, "over_the_lowest_form_eV": {"r²SCAN": 0.0}}, {"form": "B", "W": {"height_A": 2.2, "neighbours_A": {"Mo": [2.58, 2.68, 2.68, 2.74, 2.74, 2.81, 2.81, 2.84, 3.1, 3.1, 3.17, 3.18, 3.18, 3.26]}, "next_atom_beyond_those_A": 4.38, "Voronoi_volume_A3": 15.7, "from_the_nearest_Mo_site_A": 0.01, "Bader_charge_e": -0.14}, "over_the_lowest_form_eV": {"r²SCAN": 0.05}}, {"form": "C", "W": {"height_A": 1.06, "neighbours_A": {"Mo": [2.59, 2.71, 2.73, 2.73, 2.78, 2.78, 2.92, 3.06, 3.07, 3.07, 3.2, 3.2, 3.24, 3.26]}, "next_atom_beyond_those_A": 4.38, "Voronoi_volume_A3": 16.6, "from_the_nearest_Mo_site_A": 0.01, "Bader_charge_e": -0.16}, "over_the_lowest_form_eV": {"r²SCAN": 0.07}}], "lowest_form_over_the_lowest_state_of_W_here_eV": {"r²SCAN": 0.0, "PBEsol": 0.0, "RPBE": 0.0}}, {"defect": "W in place of Mo, with one Mo vacancy", "searched": {"PET-MAD": {"starts": 292, "forms": 309, "paths": 872}, "r²SCAN": {"forms": 54, "paths": 10, "further_tops_looked_at": 17}}, "forms": [{"form": "A", "W": {"height_A": 3.68, "neighbours_A": {"Mo": [2.72, 2.73, 2.73, 2.73, 2.73, 2.73, 2.74, 2.75, 3.14, 3.14, 3.16, 3.16, 3.17, 3.22]}, "next_atom_beyond_those_A": 4.23, "Voronoi_volume_A3": 15.7, "from_the_nearest_Mo_site_A": 0.07, "Bader_charge_e": -0.18}, "emptiest_Mo_site_before_it_was_emptied": {"height_A": 0.89, "neighbours_A": {"Mo": [2.59, 2.62, 2.63, 2.63, 2.64, 2.64, 2.76, 2.81, 2.97, 3.21, 3.21]}, "next_atom_beyond_those_A": 3.73, "Voronoi_volume_A3": 15.7}, "nearest_atom_to_that_site_now_A": 2.07, "W_to_that_A": 4.88, "host_atoms_well_off_their_sites": 1, "over_the_lowest_form_eV": {"r²SCAN": 0.0}}, {"form": "B", "W": {"height_A": 2.13, "neighbours_A": {"Mo": [2.63, 2.69, 2.73, 2.75, 2.75, 2.75, 2.77, 2.8, 3.11, 3.11, 3.17, 3.18, 3.18, 3.21]}, "next_atom_beyond_those_A": 4.26, "Voronoi_volume_A3": 15.7, "from_the_nearest_Mo_site_A": 0.1, "Bader_charge_e": -0.15}, "emptiest_Mo_site_before_it_was_emptied": {"height_A": 0.89, "neighbours_A": {"Mo": [2.59, 2.62, 2.63, 2.63, 2.64, 2.64, 2.76, 2.81, 2.97, 3.21, 3.21]}, "next_atom_beyond_those_A": 3.73, "Voronoi_volume_A3": 15.7}, "nearest_atom_to_that_site_now_A": 2.09, "W_to_that_A": 4.29, "host_atoms_well_off_their_sites": 1, "over_the_lowest_form_eV": {"r²SCAN": 0.02}}, {"form": "C", "W": {"height_A": 0.74, "neighbours_A": {"Mo": [2.75, 2.77, 2.79, 3.08, 3.08, 3.1, 3.15, 3.24, 3.24, 3.24, 3.25, 3.35, 3.35, 3.36, 3.43]}, "next_atom_beyond_those_A": 4.1, "Voronoi_volume_A3": 20.3, "from_the_nearest_Mo_site_A": 0.98, "Bader_charge_e": 0.01}, "emptiest_Mo_site_before_it_was_emptied": {"height_A": 0.89, "neighbours_A": {"Mo": [2.59, 2.62, 2.63, 2.63, 2.64, 2.64, 2.76, 2.81, 2.97, 3.21, 3.21]}, "next_atom_beyond_those_A": 3.73, "Voronoi_volume_A3": 15.7}, "nearest_atom_to_that_site_now_A": 2.05, "W_to_that_A": 2.05, "over_the_lowest_form_eV": {"r²SCAN": 0.17}}, {"form": "D", "W": {"height_A": 0.75, "neighbours_A": {"Mo": [2.56, 2.58, 2.62, 2.64, 2.67, 2.67, 2.79, 3.02, 3.06, 3.24, 3.27]}, "next_atom_beyond_those_A": 3.84, "Voronoi_volume_A3": 16.3, "from_the_nearest_Mo_site_A": 0.2, "Bader_charge_e": -0.25}, "emptiest_Mo_site_before_it_was_emptied": {"height_A": 0.49, "neighbours_A": {"Mo": [2.55, 2.56, 2.62, 2.63, 2.63, 2.65, 2.65, 2.83, 2.92, 3.11, 3.11]}, "next_atom_beyond_those_A": 4.13, "Voronoi_volume_A3": 14.7}, "nearest_atom_to_that_site_now_A": 2.32, "W_to_that_A": 2.45, "over_the_lowest_form_eV": {"r²SCAN": 0.18}}, {"form": "E", "W": {"height_A": 2.31, "neighbours_A": {"Mo": [2.58, 2.59, 2.62, 2.65, 2.68, 2.71, 2.92, 3.01, 3.12]}, "next_atom_beyond_those_A": 3.25, "Voronoi_volume_A3": 16.7, "from_the_nearest_Mo_site_A": 1.31, "Bader_charge_e": -0.23}, "emptiest_Mo_site_before_it_was_emptied": {"height_A": 3.15, "neighbours_A": {"Mo": [2.64, 2.7, 2.73, 2.73, 2.73, 2.75, 2.75, 2.78, 3.12, 3.12, 3.15, 3.15, 3.17]}, "next_atom_beyond_those_A": 4.21, "Voronoi_volume_A3": 15.9}, "nearest_atom_to_that_site_now_A": 1.82, "W_to_that_A": 2.45, "host_atoms_well_off_their_sites": 7, "over_the_lowest_form_eV": {"r²SCAN": 0.22}}, {"form": "F", "W": {"height_A": 3.1, "neighbours_A": {"Mo": [2.63, 2.67, 2.71, 2.72, 2.76, 2.77, 3.01, 3.12, 3.13, 3.15, 3.19, 3.29, 3.3]}, "next_atom_beyond_those_A": 4.08, "Voronoi_volume_A3": 17.3, "from_the_nearest_Mo_site_A": 0.11, "Bader_charge_e": -0.14}, "emptiest_Mo_site_before_it_was_emptied": {"height_A": 0.89, "neighbours_A": {"Mo": [2.59, 2.62, 2.63, 2.63, 2.64, 2.64, 2.76, 2.81, 2.97, 3.21, 3.21]}, "next_atom_beyond_those_A": 3.73, "Voronoi_volume_A3": 15.7}, "nearest_atom_to_that_site_now_A": 2.17, "W_to_that_A": 4.19, "host_atoms_well_off_their_sites": 2, "over_the_lowest_form_eV": {"r²SCAN": 0.3}}, {"form": "G", "W": {"height_A": 0.84, "neighbours_A": {"Mo": [2.62, 2.64, 2.65, 2.65, 2.65, 2.7, 2.77, 2.79, 2.99, 3.13, 3.17, 3.29]}, "next_atom_beyond_those_A": 4.28, "Voronoi_volume_A3": 15.8, "from_the_nearest_Mo_site_A": 0.05, "Bader_charge_e": -0.23}, "emptiest_Mo_site_before_it_was_emptied": {"height_A": 1.03, "neighbours_A": {"Mo": [2.62, 2.68, 2.76, 2.76, 2.93, 3.09, 3.13, 3.13, 3.25, 3.25, 3.26]}, "next_atom_beyond_those_A": 3.46, "Voronoi_volume_A3": 19.6}, "nearest_atom_to_that_site_now_A": 2.45, "W_to_that_A": 3.71, "host_atoms_well_off_their_sites": 1, "over_the_lowest_form_eV": {"r²SCAN": 1.46}}], "lowest_form_over_the_lowest_state_of_W_here_eV": {"r²SCAN": 1.06, "PBEsol": 0.99, "RPBE": 0.98}, "main_hops": [{"hop": 1, "between_forms": ["one that isn't listed", "one that isn't listed"], "atoms_that_move_A": [["Mo", 2.36], ["Mo", 1.31], ["Mo", 0.93]], "Mo_at_the_top": {"height_A": 1.72, "neighbours_A": {"Mo": [2.38, 2.41]}, "next_atom_beyond_those_A": 2.66, "Voronoi_volume_A3": 17.3, "Bader_charge_e": -0.08}, "top_over_the_lowest_form_eV": {"r²SCAN": 1.14}}, {"hop": 2, "between_forms": ["F", "one that isn't listed"], "atoms_that_move_A": [["Mo", 2.31], ["Mo", 1.28]], "Mo_at_the_top": {"height_A": 1.72, "neighbours_A": {"Mo": [2.38, 2.42, 2.65, 2.66, 2.86, 2.89]}, "next_atom_beyond_those_A": 3.11, "Voronoi_volume_A3": 17.2, "Bader_charge_e": -0.08}, "top_over_the_lowest_form_eV": {"r²SCAN": 1.18}}, {"hop": 3, "between_forms": ["E", "F"], "atoms_that_move_A": [["W", 2.45], ["Mo", 1.6], ["Mo", 1.16], ["Mo", 1.13], ["Mo", 1.0]], "W_at_the_top": {"height_A": 2.86, "neighbours_A": {"Mo": [2.41, 2.44, 2.67, 2.69, 2.84, 2.85]}, "next_atom_beyond_those_A": 3.11, "Voronoi_volume_A3": 17.3, "Bader_charge_e": -0.2}, "top_over_its_two_ends_eV": {"r²SCAN": [1.01, 0.93]}, "top_over_the_lowest_form_eV": {"r²SCAN": 1.23}}, {"hop": 4, "between_forms": ["D", "C"], "atoms_that_move_A": [["Mo", 2.97], ["Mo", 2.39], ["W", 2.12]], "W_at_the_top": {"height_A": 0.47, "neighbours_A": {"Mo": [2.5, 2.59, 2.62, 2.7, 2.92, 2.92, 3.01, 3.07, 3.1]}, "next_atom_beyond_those_A": 3.25, "Voronoi_volume_A3": 17.3, "Bader_charge_e": -0.08}, "top_over_its_two_ends_eV": {"r²SCAN": [1.86, 1.87]}, "top_over_the_lowest_form_eV": {"r²SCAN": 2.04}}, {"hop": 5, "between_forms": ["G", "D"], "atoms_that_move_A": [["Mo", 2.53], ["Mo", 2.24]], "Mo_at_the_top": {"height_A": 1.76, "neighbours_A": {"Mo": [2.63, 2.69, 2.69, 2.7, 2.74, 2.74, 2.97, 3.18, 3.19]}, "next_atom_beyond_those_A": 3.71, "Voronoi_volume_A3": 20.1, "Bader_charge_e": 0.07}, "top_over_its_two_ends_eV": {"r²SCAN": [0.82, 2.1]}, "top_over_the_lowest_form_eV": {"r²SCAN": 2.28}}], "lowest_route_along_[1-10]": {"highest_hop": 3, "migration_barrier_eV": {"r²SCAN": 1.23, "PBEsol": 1.18, "RPBE": 1.16}}, "lowest_route_along_[33-1]": {"highest_hop": 5, "migration_barrier_eV": {"r²SCAN": 2.28, "PBEsol": 2.36, "RPBE": 2.08}}}, {"defect": "W as an interstitial, or on a site beside an interstitial Mo atom", "searched": {"PET-MAD": {"starts": 235, "forms": 118, "paths": 1138}, "r²SCAN": {"forms": 56, "paths": 16, "further_tops_looked_at": 14}}, "forms": [{"form": "A", "W": {"height_A": 4.29, "neighbours_A": {"Mo": [2.65, 2.67, 2.72, 2.73, 2.74, 2.74, 2.78, 2.78, 3.13, 3.14, 3.14, 3.16, 3.16]}, "next_atom_beyond_those_A": 4.05, "Voronoi_volume_A3": 15.9, "from_the_nearest_Mo_site_A": 0.08, "Bader_charge_e": -0.21}, "Mo_atom_farthest_off_a_site": {"height_A": 0.5, "neighbours_A": {"Mo": [2.46, 2.54, 2.54, 2.59, 2.73, 2.82, 2.82, 3.07]}, "next_atom_beyond_those_A": 3.14, "Voronoi_volume_A3": 16.2, "from_the_nearest_Mo_site_A": 1.34}, "W_to_that_A": 4.05, "host_atoms_well_off_their_sites": 2, "over_the_lowest_form_eV": {"r²SCAN": 0.0}}, {"form": "B", "W": {"height_A": 2.81, "neighbours_A": {"Mo": [2.61, 2.63, 2.69, 2.71, 2.76, 2.78, 2.79, 2.98, 3.05, 3.1, 3.11, 3.11, 3.19]}, "next_atom_beyond_those_A": 4.25, "Voronoi_volume_A3": 15.9, "from_the_nearest_Mo_site_A": 0.2, "Bader_charge_e": -0.21}, "Mo_atom_farthest_off_a_site": {"height_A": 0.51, "neighbours_A": {"Mo": [2.46, 2.54, 2.55, 2.58, 2.74, 2.81, 2.83, 3.08]}, "next_atom_beyond_those_A": 3.13, "Voronoi_volume_A3": 16.2, "from_the_nearest_Mo_site_A": 1.35}, "W_to_that_A": 4.27, "host_atoms_well_off_their_sites": 2, "over_the_lowest_form_eV": {"r²SCAN": 0.05}}, {"form": "C", "W": {"height_A": 0.51, "neighbours_A": {"Mo": [2.5, 2.55, 2.56, 2.59, 2.73, 2.81, 2.82, 3.06, 3.12]}, "next_atom_beyond_those_A": 3.25, "Voronoi_volume_A3": 16.3, "from_the_nearest_Mo_site_A": 1.33, "Bader_charge_e": -0.12}, "Mo_atom_farthest_off_a_site": {"height_A": 0.5, "neighbours_A": {"W": [2.5], "Mo": [2.53, 2.54, 2.58, 2.74, 2.81, 2.81, 3.08, 3.14]}, "next_atom_beyond_those_A": 3.24, "Voronoi_volume_A3": 16.2, "from_the_nearest_Mo_site_A": 1.38}, "W_to_that_A": 2.5, "host_atoms_well_off_their_sites": 1, "over_the_lowest_form_eV": {"r²SCAN": 0.24}}, {"form": "D", "W": {"height_A": 1.2, "neighbours_A": {"Mo": [2.61, 2.64, 2.65, 2.67, 2.87, 2.91, 3.02, 3.03, 3.13, 3.17, 3.25]}, "next_atom_beyond_those_A": 3.39, "Voronoi_volume_A3": 18.0, "from_the_nearest_Mo_site_A": 0.23, "Bader_charge_e": -0.12}, "Mo_atom_farthest_off_a_site": {"height_A": 0.24, "neighbours_A": {"Mo": [2.35, 2.56, 2.57, 2.57, 2.61, 2.73, 3.08, 3.11], "W": [2.61]}, "next_atom_beyond_those_A": 3.53, "Voronoi_volume_A3": 15.4, "from_the_nearest_Mo_site_A": 1.92}, "W_to_that_A": 2.61, "host_atoms_well_off_their_sites": 1, "over_the_lowest_form_eV": {"r²SCAN": 0.96}}, {"form": "E", "W": {"height_A": 2.03, "neighbours_A": {"Mo": [2.41, 2.59, 2.59, 2.6, 2.66, 2.9, 2.9, 3.12]}, "next_atom_beyond_those_A": 3.12, "Voronoi_volume_A3": 16.3, "from_the_nearest_Mo_site_A": 0.43, "Bader_charge_e": -0.17}, "Mo_atom_farthest_off_a_site": {"height_A": 0.31, "neighbours_A": {"W": [2.41], "Mo": [2.55, 2.56, 2.58, 2.59, 2.6, 2.67, 3.08, 3.1]}, "next_atom_beyond_those_A": 3.61, "Voronoi_volume_A3": 15.3, "from_the_nearest_Mo_site_A": 1.99}, "W_to_that_A": 2.41, "host_atoms_well_off_their_sites": 1, "over_the_lowest_form_eV": {"r²SCAN": 1.04}}, {"form": "F", "W": {"height_A": 1.62, "neighbours_A": {"Mo": [2.37, 2.58, 2.59, 2.59, 2.62, 2.79, 2.87]}, "next_atom_beyond_those_A": 3.14, "Voronoi_volume_A3": 16.1, "from_the_nearest_Mo_site_A": 0.59, "Bader_charge_e": -0.19}, "Mo_atom_farthest_off_a_site": {"height_A": 0.74, "neighbours_A": {"W": [2.37], "Mo": [2.55, 2.56, 2.57, 2.59, 2.67, 2.72]}, "next_atom_beyond_those_A": 3.1, "Voronoi_volume_A3": 15.5, "from_the_nearest_Mo_site_A": 1.78}, "W_to_that_A": 2.37, "host_atoms_well_off_their_sites": 1, "over_the_lowest_form_eV": {"r²SCAN": 1.05}}, {"form": "G", "W": {"height_A": 0.29, "neighbours_A": {"Mo": [2.41, 2.56, 2.57, 2.58, 2.59, 2.61, 2.68, 3.08, 3.09]}, "next_atom_beyond_those_A": 3.6, "Voronoi_volume_A3": 15.4, "from_the_nearest_Mo_site_A": 1.98, "Bader_charge_e": -0.28}, "over_the_lowest_form_eV": {"r²SCAN": 1.08}}, {"form": "H", "W": {"height_A": 2.63, "neighbours_A": {"Mo": [2.52, 2.72, 2.75, 2.76, 2.81, 2.82, 2.93, 3.0, 3.0, 3.23, 3.23, 3.24, 3.3, 3.3]}, "next_atom_beyond_those_A": 4.31, "Voronoi_volume_A3": 16.8, "from_the_nearest_Mo_site_A": 0.31, "Bader_charge_e": -0.16}, "Mo_atom_farthest_off_a_site": {"height_A": 0.16, "neighbours_A": {"Mo": [2.32, 2.57, 2.58, 2.58, 2.59, 2.62, 2.82]}, "next_atom_beyond_those_A": 3.11, "Voronoi_volume_A3": 15.6, "from_the_nearest_Mo_site_A": 1.82}, "W_to_that_A": 5.11, "host_atoms_well_off_their_sites": 2, "over_the_lowest_form_eV": {"r²SCAN": 1.1}}], "lowest_form_over_the_lowest_state_of_W_here_eV": {"r²SCAN": 0.42, "PBEsol": 0.33, "RPBE": 0.34}, "main_hops": [{"hop": 1, "between_forms": ["D", "C"], "atoms_that_move_A": [["W", 1.3], ["Mo", 1.04]], "W_at_the_top": {"height_A": 1.22, "neighbours_A": {"Mo": [2.48, 2.54, 2.66, 2.72, 2.87, 2.89, 3.03, 3.03]}, "next_atom_beyond_those_A": 3.15, "Voronoi_volume_A3": 17.4, "Bader_charge_e": -0.14}, "top_over_its_two_ends_eV": {"r²SCAN": [0.09, 0.81]}, "top_over_the_lowest_form_eV": {"r²SCAN": 1.04}}, {"hop": 2, "between_forms": ["C", "G"], "atoms_that_move_A": [["Mo", 1.3], ["W", 1.06]], "W_at_the_top": {"height_A": 0.27, "neighbours_A": {"Mo": [2.4, 2.5, 2.56, 2.59, 2.62, 2.7, 2.71, 2.92]}, "next_atom_beyond_those_A": 3.29, "Voronoi_volume_A3": 15.4, "Bader_charge_e": -0.29}, "top_over_its_two_ends_eV": {"r²SCAN": [0.88, 0.03]}, "top_over_the_lowest_form_eV": {"r²SCAN": 1.11}}, {"hop": 3, "between_forms": ["F", "D"], "atoms_that_move_A": [["Mo", 2.47]], "Mo_at_the_top": {"height_A": 0.67, "neighbours_A": {"W": [2.36], "Mo": [2.44, 2.58, 2.63, 2.66, 2.75, 2.79, 2.91]}, "next_atom_beyond_those_A": 3.21, "Voronoi_volume_A3": 15.6, "Bader_charge_e": -0.17}, "top_over_its_two_ends_eV": {"r²SCAN": [0.07, 0.16]}, "top_over_the_lowest_form_eV": {"r²SCAN": 1.12}}, {"hop": 4, "between_forms": ["one that isn't listed", "C"], "atoms_that_move_A": [["Mo", 3.11]], "Mo_at_the_top": {"height_A": 0.64, "neighbours_A": {"Mo": [2.3, 2.45, 2.51, 2.7, 2.72, 2.77, 2.91], "W": [2.93]}, "next_atom_beyond_those_A": 3.24, "Voronoi_volume_A3": 15.8, "Bader_charge_e": -0.15}, "top_over_the_lowest_form_eV": {"r²SCAN": 2.89}}, {"hop": 5, "between_forms": ["H", "E"], "atoms_that_move_A": [["Mo", 2.37], ["Mo", 2.35], ["W", 2.25], ["Mo", 0.85]], "W_at_the_top": {"height_A": 2.09, "neighbours_A": {"Mo": [2.42, 2.58, 2.58, 2.63, 2.65, 2.83, 2.95, 2.95]}, "next_atom_beyond_those_A": 3.14, "Voronoi_volume_A3": 15.8, "Bader_charge_e": -0.17}, "top_over_its_two_ends_eV": {"r²SCAN": [1.87, 1.93]}, "top_over_the_lowest_form_eV": {"r²SCAN": 2.97}}, {"hop": 6, "between_forms": ["one that isn't listed", "one that isn't listed"], "atoms_that_move_A": [["W", 2.62], ["Mo", 1.28]], "W_at_the_top": {"height_A": 0.21, "neighbours_A": {"Mo": [2.46, 2.6, 2.68, 2.7, 2.77, 2.8, 2.95, 2.98]}, "next_atom_beyond_those_A": 3.17, "Voronoi_volume_A3": 17.7, "Bader_charge_e": -0.14}, "top_over_the_lowest_form_eV": {"r²SCAN": 3.0}}], "lowest_route_along_[1-10]": {"hops_in_a_repeat": 6, "repeat_A": {"[1-10]": 4.46, "[33-1]": 0.0}, "highest_hop": 3, "migration_barrier_eV": {"r²SCAN": 1.12, "PBEsol": 1.22, "RPBE": 1.16}}, "lowest_route_along_[33-1]": {"hops_in_a_repeat": 9, "repeat_A": {"[1-10]": 0.0, "[33-1]": 6.87}, "highest_hop": 6, "migration_barrier_eV": {"r²SCAN": 3.0, "PBEsol": 2.96, "RPBE": 2.85}}}], "result": {"in the perfect crystal": {"carried_in_r²SCAN_by": "W in place of Mo, with one Mo vacancy", "activation_energy_eV": {"r²SCAN": 4.71, "PBEsol": 4.47, "RPBE": 4.21}}, "along [1-10]": {"carried_in_r²SCAN_by": "W as an interstitial, or on a site beside an interstitial Mo atom", "activation_energy_eV": {"r²SCAN": 1.55, "PBEsol": 1.55, "RPBE": 1.49}}, "along [33-1]": {"carried_in_r²SCAN_by": "W in place of Mo, with one Mo vacancy", "activation_energy_eV": {"r²SCAN": 3.34, "PBEsol": 3.29, "RPBE": 3.06}}, "segregation_energy_eV_negative_if_bound": {"r²SCAN": 0.0, "PBEsol": 0.0, "RPBE": 0.0}, "easiest_top_over_the_lowest_state_in_the_perfect_crystal_eV": {"r²SCAN": 1.55, "PBEsol": 1.55, "RPBE": 1.49}, "easiest_direction_less_the_perfect_crystal_eV": {"r²SCAN": -3.17, "PBEsol": -2.93, "RPBE": -2.72}, "agreement": "The methods agree on the sign. In r²SCAN, PBEsol and RPBE the activation energy is lower along the boundary. They span 0.45 eV, or 14% of the largest.", "with_the_segregation_energy_counted": {"about": "That difference plus the segregation energy is the change in the activation energy of the flux of W, while it's dilute and in equilibrium with the perfect crystal. A strongly bound one soon fills its sites, and then gains less.", "easiest_direction_less_the_perfect_crystal_eV": {"r²SCAN": -3.16, "PBEsol": -2.92, "RPBE": -2.72}, "agreement": "The methods agree on the sign. In r²SCAN, PBEsol and RPBE that flux has a lower activation energy along the boundary. They span 0.44 eV, or 14% of the largest."}, "log10_rates": {"about": "The common logarithm of (kT/h) exp(−E/kT), per second, with that activation energy as E. The prefactor is assumed, and entropies and correlation are left out, so it may be off by a few powers of ten.", "at_100_C": {"easiest direction": {"r²SCAN": -8.0, "PBEsol": -8.0, "RPBE": -7.2, "spread": 0.8}, "perfect crystal": {"r²SCAN": -50.7, "PBEsol": -47.5, "RPBE": -44.0, "spread": 6.7}}, "at_400_C": {"easiest direction": {"r²SCAN": 1.5, "PBEsol": 1.5, "RPBE": 2.0, "spread": 0.5}, "perfect crystal": {"r²SCAN": -22.1, "PBEsol": -20.3, "RPBE": -18.4, "spread": 3.7}}}}, "structures": {"of": "W as an interstitial, or on a site beside an interstitial Mo atom, at the boundary, relaxed in r²SCAN", "cell_A": [[4.4559, 6.867, 0.0], [-4.4559, 6.867, 0.0], [0.0, 0.0, 28.1964]], "boundary_at_z_A": 14.1, "symbols": "Mo Mo Mo Mo Mo Mo Mo Mo Mo Mo Mo Mo Mo Mo Mo Mo Mo Mo Mo Mo Mo Mo Mo Mo Mo Mo Mo Mo Mo Mo Mo Mo Mo Mo Mo Mo Mo Mo Mo Mo Mo Mo Mo Mo Mo Mo Mo Mo Mo Mo Mo Mo Mo Mo Mo Mo Mo Mo Mo Mo Mo Mo Mo Mo Mo Mo Mo Mo Mo Mo Mo Mo Mo Mo Mo Mo Mo Mo Mo Mo Mo Mo Mo Mo Mo Mo Mo Mo Mo Mo Mo Mo Mo Mo Mo Mo Mo Mo Mo Mo Mo Mo Mo Mo Mo Mo Mo Mo W", "lowest_form_A": [[1.11, 2.81, 0.49], [3.34, 4.98, 0.5], [1.11, 0.24, 1.03], [3.34, 2.45, 1.87], [3.34, 0.03, 26.59], [1.11, 4.84, 27.13], [3.34, 2.54, 27.31], [1.11, 9.68, 0.49], [3.34, 11.85, 0.5], [1.11, 7.11, 1.03], [3.34, 9.32, 1.87], [3.34, 6.89, 26.59], [1.11, 11.71, 27.13], [3.34, 9.41, 27.31], [1.11, 4.7, 2.19], [3.34, 6.81, 2.62], [1.11, 2.08, 3.3], [3.34, 4.3, 3.72], [1.11, 6.46, 4.2], [3.34, 1.75, 4.78], [1.12, 3.93, 5.25], [3.34, 6.1, 5.73], [1.12, 1.39, 6.28], [3.34, 3.57, 6.77], [1.11, 5.74, 7.27], [3.34, 1.03, 7.8], [1.12, 3.21, 8.3], [3.34, 5.38, 8.8], [1.12, 0.68, 9.32], [3.34, 2.86, 9.84], [1.12, 5.02, 10.28], [3.34, 0.34, 10.83], [1.12, 2.48, 11.36], [3.34, 4.73, 11.83], [0.99, 6.87, 12.34], [3.34, 2.08, 12.96], [1.08, 4.32, 13.18], [3.34, 4.09, 14.61], [1.18, 1.97, 14.62], [4.58, 6.53, 14.6], [3.34, 2.15, 16.34], [1.22, 0.04, 16.92], [3.34, 4.78, 17.41], [1.11, 2.54, 17.89], [3.34, 0.39, 18.4], [1.11, 5.08, 18.97], [3.34, 2.93, 19.42], [1.12, 0.75, 19.94], [3.34, 5.45, 20.44], [1.12, 3.29, 20.96], [3.34, 1.11, 21.44], [1.12, 5.83, 22.0], [3.34, 3.65, 22.48], [1.12, 1.48, 22.98], [3.34, 6.18, 23.5], [1.11, 4.03, 24.02], [3.34, 1.82, 24.45], [1.12, 6.55, 25.07], [3.34, 4.42, 25.53], [1.11, 2.18, 25.94], [1.12, 11.57, 2.19], [3.34, 13.68, 2.62], [1.11, 8.95, 3.3], [3.34, 11.17, 3.72], [1.11, 13.32, 4.2], [3.34, 8.61, 4.78], [1.11, 10.8, 5.25], [3.34, 12.97, 5.73], [1.12, 8.26, 6.28], [3.34, 10.43, 6.77], [1.12, 12.61, 7.27], [3.34, 7.9, 7.81], [1.11, 10.07, 8.3], [3.34, 12.24, 8.78], [1.12, 7.55, 9.32], [3.34, 9.7, 9.84], [1.12, 11.89, 10.28], [3.34, 7.19, 10.87], [1.11, 9.34, 11.36], [3.34, 11.54, 11.77], [1.24, 13.74, 12.34], [3.34, 8.83, 12.98], [1.15, 11.18, 13.18], [3.34, 10.86, 14.59], [1.05, 8.84, 14.63], [3.34, 13.45, 15.1], [1.16, 11.21, 16.04], [3.34, 8.88, 16.28], [1.01, 6.91, 16.92], [3.34, 11.58, 17.46], [1.12, 9.41, 17.89], [1.07, 4.35, 16.04], [1.12, 11.95, 18.97], [3.34, 9.77, 19.42], [1.12, 7.62, 19.94], [3.34, 12.31, 20.45], [1.11, 10.16, 20.96], [3.34, 7.98, 21.44], [1.11, 12.69, 22.0], [3.34, 10.52, 22.48], [1.11, 8.35, 22.98], [3.34, 13.05, 23.5], [1.12, 10.89, 24.02], [3.34, 8.69, 24.44], [1.12, 13.42, 25.07], [3.34, 11.28, 25.53], [1.12, 9.04, 25.94], [2.11, 6.53, 14.6], [3.34, 7.25, 18.39]], "top_of_the_easiest_route_A": [[1.11, 2.81, 0.49], [3.34, 4.98, 0.5], [1.11, 0.24, 1.03], [3.34, 2.45, 1.87], [3.34, 0.03, 26.59], [1.11, 4.84, 27.13], [3.34, 2.54, 27.31], [1.11, 9.68, 0.49], [3.34, 11.85, 0.5], [1.11, 7.11, 1.03], [3.34, 9.32, 1.87], [3.34, 6.89, 26.59], [1.11, 11.71, 27.13], [3.34, 9.41, 27.31], [1.1, 4.7, 2.18], [3.32, 6.8, 2.61], [1.1, 2.06, 3.29], [3.32, 4.28, 3.71], [1.08, 6.43, 4.19], [3.31, 1.72, 4.76], [1.08, 3.9, 5.24], [3.3, 6.07, 5.71], [1.07, 1.35, 6.27], [3.29, 3.52, 6.75], [1.05, 5.69, 7.25], [3.28, 0.98, 7.78], [1.05, 3.14, 8.28], [3.28, 5.32, 8.75], [1.04, 0.61, 9.31], [3.27, 2.76, 9.81], [1.03, 4.96, 10.25], [3.22, 0.25, 10.84], [1.04, 2.37, 11.35], [3.27, 4.51, 11.69], [0.82, 6.81, 12.35], [3.28, 1.97, 13.07], [1.06, 4.21, 13.15], [3.36, 4.05, 14.63], [1.11, 1.89, 14.61], [2.96, 6.39, 13.43], [1.18, 4.47, 15.98], [3.42, 2.19, 16.34], [1.3, 0.1, 16.93], [3.42, 4.76, 17.52], [1.19, 2.62, 17.9], [3.44, 0.44, 18.4], [1.18, 5.15, 18.96], [3.41, 2.96, 19.44], [1.18, 0.79, 19.95], [3.4, 5.5, 20.48], [1.17, 3.33, 20.97], [3.4, 1.15, 21.46], [1.16, 5.86, 22.0], [3.39, 3.69, 22.49], [1.16, 1.51, 22.98], [3.38, 6.21, 23.51], [1.14, 4.05, 24.03], [3.37, 1.84, 24.46], [1.14, 6.57, 25.07], [3.36, 4.43, 25.54], [1.13, 2.19, 25.95], [1.1, 11.56, 2.18], [3.32, 13.66, 2.61], [1.1, 8.93, 3.3], [3.32, 11.15, 3.71], [1.08, 13.3, 4.19], [3.31, 8.58, 4.76], [1.08, 10.77, 5.24], [3.3, 12.94, 5.71], [1.06, 8.22, 6.27], [3.29, 10.39, 6.75], [1.06, 12.56, 7.25], [3.28, 7.85, 7.76], [1.05, 10.01, 8.28], [3.27, 12.19, 8.76], [1.04, 7.48, 9.3], [3.27, 9.65, 9.8], [1.04, 11.84, 10.26], [3.27, 7.14, 10.75], [1.04, 9.26, 11.35], [3.25, 11.47, 11.75], [1.04, 13.67, 12.45], [3.26, 8.95, 12.91], [1.03, 11.14, 13.18], [3.35, 11.0, 14.57], [1.17, 8.75, 14.65], [3.39, 13.53, 15.21], [1.19, 11.29, 16.02], [3.43, 9.14, 16.39], [1.19, 6.96, 16.84], [3.43, 11.66, 17.45], [1.19, 9.46, 17.9], [3.42, 7.33, 18.49], [1.2, 12.0, 18.99], [3.41, 9.84, 19.45], [1.18, 7.65, 19.93], [3.4, 12.36, 20.47], [1.17, 10.19, 20.97], [3.4, 8.02, 21.48], [1.16, 12.73, 22.01], [3.39, 10.56, 22.49], [1.16, 8.38, 22.98], [3.38, 13.08, 23.51], [1.14, 10.92, 24.03], [3.37, 8.71, 24.46], [1.14, 13.43, 25.07], [3.36, 11.3, 25.54], [1.13, 9.06, 25.95], [3.62, 6.64, 15.68]]}, "notes_on_the_results": {"doubts": ["For W in place of Mo, with one Mo vacancy, at the boundary: at its highest point along [1-10] the two sides have sheared by 0.4 Å, which one defect couldn't do to a wide boundary, so that barrier may depend on the cell's width.", "For W in place of Mo, with one Mo vacancy, at the boundary: its highest hop along [1-10] moves 5 atoms at once, by 7.3 Å in all, in a cell only 8.2 Å wide, so its barrier may depend on that width."]}, "run_times": ["search for forms and paths on the learned potential PET-MAD, 31 runs (107 to 129 atoms): 2 to 3,818 s each on 8 vCPUs (AMD EPYC, Intel Xeon).", "search for forms and paths on the learned potential PET-MAD, 2 runs (107 to 109 atoms): 2,923 to 3,432 s each on 16 vCPUs (AMD EPYC, Intel Xeon).", "force constants on the learned potential PET-MAD, from which DFT's optimiser starts, 38 runs (107 to 109 atoms): 22 to 163 s each on 8 vCPUs (AMD EPYC, Intel Xeon).", "r²SCAN relaxations of forms, paths and saddles in the DFT code, 42 runs (107 to 109 atoms): 11 to 171 s each on one H100.", "r²SCAN single point, with a search for lower electronic states, in the DFT code, 33 runs (107 to 128 atoms): 32 to 52 s each on one H100.", "PBEsol stresses of the perfect crystal, for its lattice, in the DFT code (1 atoms): 5 s on 16 vCPUs (AMD EPYC).", "PBEsol single point, with a search for lower electronic states, in the DFT code, 14 runs (107 to 109 atoms): 466 to 691 s each on 8 vCPUs (AMD EPYC 9755).", "RPBE stresses of the perfect crystal, for its lattice, in the DFT code (1 atoms): 4 s on 16 vCPUs (AMD EPYC).", "RPBE single point, with a search for lower electronic states, in the DFT code, 14 runs (107 to 109 atoms): 496 to 975 s each on 8 vCPUs (AMD EPYC 9755).", "r²SCAN single point, with a search for lower electronic states, in the DFT code (108 atoms): 41 s on one H200.", "r²SCAN relaxations of forms, paths and saddles in the DFT code, 7 runs (127 to 128 atoms): 433 to 1,752 s each on 8 vCPUs (Intel Xeon).", "PBEsol single point, with a search for lower electronic states, in the DFT code, 4 runs (127 to 128 atoms): 22 to 30 s each on one H100.", "RPBE single point, with a search for lower electronic states, in the DFT code, 4 runs (127 to 128 atoms): 16 to 26 s each on one H100.", "r²SCAN single point, with a search for lower electronic states, in the DFT code (128 atoms): 265 s on 16 vCPUs (AMD EPYC).", "PBEsol single point, with a search for lower electronic states, in the DFT code (128 atoms): 200 s on 16 vCPUs (AMD EPYC).", "RPBE single point, with a search for lower electronic states, in the DFT code (128 atoms): 136 s on 16 vCPUs (AMD EPYC)."]}